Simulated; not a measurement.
{"formula": "BaLa2Ge2S8", "space_group": "Cc", "property": "band gap", "method": {"name": "HSE06, without phonons or spin–orbit coupling, but for the values that name the coupling", "program": "dft", "known_error": "In our tests on 150 semiconductors to which it gave 1 to 4 eV, HSE06 missed the measured gap by 0.3 eV on average, and was up to about 1 eV too narrow in ionic ones."}, "notes": ["HSE06's band edges were sought on its k-mesh, at points where the ground state's bands lie at or near their edges, and where its own levels pointed to a narrower gap. So a place that symmetry doesn't fix is usually taken from those bands, and is only rough.", "Coordinates of k are in the reciprocal axes of the conventional cell."], "values": {"band_gap_eV": 3.41, "gap_type": "indirect", "valence_top_at": "near k = (0, 0.29, 0)", "conduction_bottom_at": "near k = (0.87, 0, −0.29)", "least_direct_gap_eV": 3.49, "least_direct_gap_at": "near k = (0.33, 0.43, −0.1)", "band_gap_with_spin_orbit_eV": 3.41}, "structure": {"cell": {"a": 15.631, "b": 9.332, "c": 10.44, "beta": 118.52}, "sites": [["Ba", "4a", 0, 0.0735, 0], ["La", "4a", 0.1746, 0.4432, 0.4849], ["La", "4a", 0.3308, 0.0963, 0.9884], ["Ge", "4a", 0.0888, 0.2669, 0.7224], ["Ge", "4a", 0.2599, 0.2366, 0.2578], ["S", "4a", 0.0034, 0.4057, 0.7897], ["S", "4a", 0.0091, 0.2712, 0.4793], ["S", "4a", 0.1091, 0.0548, 0.8222], ["S", "4a", 0.1165, 0.3358, 0.1798], ["S", "4a", 0.2393, 0.3506, 0.796], ["S", "4a", 0.2626, 0.0134, 0.19], ["S", "4a", 0.33, 0.2366, 0.5006], ["S", "4a", 0.3367, 0.3661, 0.1636]], "relaxed_in": "r²SCAN+rVV10", "starting_structure": "a guess, made by putting other elements into another crystal's structure, and relaxing or resizing it with learned potentials"}, "ground_state": {"method": "r²SCAN+rVV10", "program": "dft", "energy_above_hull_meV_per_atom": 0, "band_gap_eV": 2.7, "magnetic_order": "none"}, "notes_on_the_results": {"notes": ["Spin–orbit coupling doesn't change the gap in r²SCAN on this structure, and so is taken not to change HSE06's."]}, "run_times": {"this_property": ["HSE06 single point with band energies (26 atoms, 16 k-points, bands at 6 k-points): 66 s on 32 vCPUs (AMD EPYC).", "r²SCAN single point (26 atoms, 16 k-points): 20 s on 4 vCPUs (AMD EPYC).", "r²SCAN single point (26 atoms, 60 k-points): 22 s on 16 vCPUs (AMD EPYC).", "r²SCAN single point with band energies, 4 runs (26 atoms, 16 k-points): from 13 s (bands at 9 k-points) to 73 s (bands at 51 k-points) on 16 vCPUs, summing to 2.8 min.", "r²SCAN+SOC single point with band energies (26 atoms, 16 k-points, with a search for the band edges over many further k-points): 2.8 min on 16 vCPUs (AMD EPYC).", "Together these used 2.2 vCPU-hours.", "Of these, the runs added for a study of the band edges with spin–orbit coupling (methods run: r²SCAN, r²SCAN+SOC) used 97 vCPU-minutes.", "A calculation may also rest on runs that weren't added for it."]}}